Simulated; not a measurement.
{"step": "SiClF* → SiCl* + F*", "face": "NiSi(010)", "method": "r²SCAN+rVV10 single points in two plane-wave PAW programs, our DFT code and VASP 6.6.1 (at 600 eV, mostly on its GW or hard potentials, with real-space projectors and from a rough start in RPBE), on a saddle and the minima on its two sides, as rev-vdW-DF2 made them from a learned potential's path. They share the slab of 80 atoms, the k-mesh and the smearing. Both values are without spin, so that they can be compared. rev-vdW-DF2 found no moment at the saddle, though r²SCAN may have a lower, magnetic state. The minima needn't be the lowest states of the reactants and products, and a star marks what is adsorbed. This tests the programs, and says nothing of the functional's own error.", "bonded": {"before": "Si to 1 Ni and 2 Si", "top": "F to 1 Si; Si to 1 Ni and 2 Si", "after": "F to 1 Si; Si to 2 Ni and 2 Si"}, "top_above_the_minimum_before_it_eV": {"our DFT code": 0.053, "VASP": 0.049, "difference": "0.004 eV, of values near zero"}, "top_above_the_minimum_after_it_eV": {"our DFT code": 0.838, "VASP": 0.837, "difference": "0.001 eV, 0.1% of their mean size"}, "run_times": ["r²SCAN+rVV10 single point on a slab in our DFT code, with a search for lower electronic states, 3 runs (83 atoms): 122 to 563 s each on 16 vCPUs (AMD EPYC, Intel Xeon)."]}